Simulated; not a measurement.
{"subject": "a clean grain boundary", "material": "WC (WC type)", "boundary": "(30-34) twin boundary", "method": "Plane-wave PAW DFT in our DFT code, at 0 K, without vibrations or spin–orbit coupling. The cell is a periodic bicrystal of 88 atoms, with two equivalent boundaries about 12 Å apart. r²SCAN relaxed its atoms (to 0.01 eV/Å, from a shaken start in place of the program's test for saddles) and its third vector, with the other two held at r²SCAN's bulk lattice. The boundary's energy is the bicrystal's excess over the perfect crystal, on the same k-points in the plane. The work of separation is the energy to part one boundary into two faces in 2 times its repeat, so it has no plastic work and no larger reconstruction. The faces are as the cut leaves them, and may keep part of the boundary. They may also be rough, or rebuild within that repeat as they relax. r²SCAN relaxed the faces on a coarser mesh, and their energy is on one as fine as the bicrystal's. The values in PBEsol and RPBE are single points on r²SCAN's structures, scaled evenly to each method's own bulk volume. The bicrystal's mesh has 96 k-points, a Gaussian smearing of 0.15 eV is extrapolated to none, and the smooth cutoff's middle is 450 eV in r²SCAN, 450 eV in PBEsol and 450 eV in RPBE. The search for lower electronic states was on for these energies.", "search": "Potentials only proposed the structures. 5,543 trials, many with annealing, varied the grains' slide and the boundary's number of atoms, in repeats of up to 2 coincidence cells, at the crystal's own composition. Most ran on the learned potential NEP89, and the learned potential PET-MAD ranked the best. The first two searches, which were independent, ended on the same energy. r²SCAN relaxed 3 candidates, and this is the lowest that ended soundly, or the simplest within 0.003 J/m² plus 0.7% of it. The cut is the weaker in r²SCAN of the two weakest that the potential found in 805 trials, in the boundary's own repeat and a larger one. It tried flat and wavy cuts, and others from annealing which side each atom goes to, on a fitted count of broken bonds.", "lab_check": "Our energies of conducting compounds' boundaries have no lab check, as we found no usable measurement.", "our_tests": "These are of samples from all our crystals. Of 62 boundaries searched again, about three times as long and from other seeds, 4 fell by 3 to 5% in energy and no other by over 1%. In 30, grains 1.7 times as thick changed the energy by 1.3% on average (at most 6.5%), and the excess volume by 0.03 Å (10% of its mean). Relaxing 13 again, with no symmetry and the program's own tolerances and test for saddles, left 12 within 0.5%, while one grain of the other transformed. On six, VASP's r²SCAN was within 3% of our DFT code's in the work of separation, and in the energy within 4%, or 0.003 J/m² for a twin of 0.02.", "doubts": ["Its work of separation is an upper bound, as a larger repeat or a further search may find a weaker cut.", "Some of these results are doubtful; see the notes after them."], "geometry": {"relation": "The upper grain is the lower one turned by 180° about the boundary's normal.", "disorientation_deg": 97, "lower_grain's_directions": {"x": "[1-210]", "y": "[20-2-3]"}, "r²SCAN_lattice_constants_A": [2.913, 2.913, 2.836], "in_series": ["twins by 180° on planes through [1-210], at 80° (twice the plane's angle to (0001))", "twins by 180° about the boundary's normal"]}, "boundary_energy_J_m2": {"r²SCAN": 3.455, "PBEsol": 3.486, "RPBE": 3.172}, "work_of_separation_J_m2": {"r²SCAN": 4.93, "PBEsol": 5.34, "RPBE": 4.2}, "agreement": "The methods agree on the sign of the boundary's energy, and span 9% of r²SCAN's value. The methods agree on the sign of the work of separation, and span 23% of r²SCAN's value.", "r²SCAN_plain_faces": {"about": "r²SCAN relaxed the perfect crystal's slab, 14 Å thick or more and in its smallest repeat, at the flat cut on this plane that the potential found weakest. Where the grains' planes differ, it's the mean of their two slabs. The work to those faces is the work of that cleaving less the boundary's energy.", "work_of_cleaving_the_perfect_crystal_J_m2": 8.92, "work_of_separation_to_those_faces_J_m2": 5.46}, "r²SCAN_form": {"about": "A bond joins unlike atoms within 2.75 Å, so any between like atoms go uncounted. An atom is disturbed if its nearest shells, of twelve or more atoms, lie, as a root mean square, over a tenth of the shortest bond from their places in either grain. A hole's radius is the distance from its middle to the nearest nucleus. Counts are for one boundary.", "excess_volume_A3_per_A2": 0.28, "repeat_in_coincidence_cells": 1, "repeat's_area_A2": 38.4, "the_boundary's_plane_is": "no mirror or glide plane", "disturbed_atoms_per_nm2": 49.4, "net_bonds_missing_per_nm2": 13.0, "bonds_cut_in_separation_per_nm2": 31.2, "shortest_distances_A": {"bicrystal": {"C–C": 2.6, "C–W": 2.06, "W–W": 2.63}, "bulk": {"C–C": 2.84, "C–W": 2.2, "W–W": 2.84}}, "roomiest_hole's_radius_A": {"bicrystal": 2.01, "bulk": 1.82}}, "r²SCAN_sites": {"about": "The 12 most disturbed of the boundary's unlike sites, and then the bulk's.", "columns": ["element", "height_over_the_boundary_A", "in_each_repeat", "bonds", "shortest_bond_A", "mean_bond_A", "voronoi_volume_A3", "bader_charge_e"], "rows": [["C", 0.27, 1, 4, 2.06, 2.12, 11.8, -1.27], ["W", -0.27, 1, 5, 2.14, 2.29, 12.2, 1.11], ["C", -0.42, 1, 5, 2.13, 2.2, 11.7, -1.37], ["W", 0.47, 1, 5, 2.09, 2.21, 11.6, 1.25], ["W", -0.09, 1, 6, 2.17, 2.2, 10.4, 1.79], ["C", -0.08, 1, 7, 2.22, 2.3, 10.6, -1.52], ["C", 2.43, 1, 5, 2.08, 2.13, 10.8, -1.43], ["W", 1.28, 1, 5, 2.18, 2.2, 11.0, 1.14], ["W", -2.41, 1, 5, 2.13, 2.17, 11.4, 1.44], ["C", -1.34, 1, 5, 2.11, 2.13, 10.6, -1.45], ["W", 2.17, 1, 6, 2.06, 2.2, 10.7, 1.64], ["C", -2.32, 1, 6, 2.15, 2.21, 10.8, -1.52], ["W", "bulk", null, 6, 2.2, 2.2, 10.4, 1.49], ["C", "bulk", null, 6, 2.2, 2.2, 10.4, -1.49]]}, "r²SCAN_other_forms": [{"repeat_in_coincidence_cells": 1, "boundary_energy_J_m2": 3.819, "excess_volume_A3_per_A2": 0.16}, {"repeat_in_coincidence_cells": 1, "boundary_energy_J_m2": 4.021, "excess_volume_A3_per_A2": 0.42}], "r²SCAN_structure": {"about": "The relaxed bicrystal, in Cartesian Å. One boundary lies at z = 12.21, and the other at about 0.", "cell": [[2.913, 0.0, 0.0], [0.0, 13.198, 0.0], [0.0, 0.0, 24.415]], "atoms": ["C 2.18 10.05 0.27", "W 2.18 7.86 0.47", "C 2.18 3.04 1.22", "W 2.18 5.22 1.28", "C 0.73 12.42 1.59", "W 0.73 1.47 1.69", "W 2.18 10.83 2.17", "C 2.18 8.60 2.43", "C 0.73 4.95 2.90", "W 0.73 7.15 2.91", "C 2.18 1.18 3.31", "W 2.18 3.39 3.40", "W 0.73 12.81 3.82", "C 0.73 10.63 3.82", "W 2.18 9.08 4.45", "C 2.18 6.86 4.54", "C 0.73 3.11 5.01", "W 0.73 5.31 5.06", "C 2.18 12.55 5.45", "W 2.18 1.54 5.51", "W 0.73 10.99 6.01", "C 0.73 8.79 6.09", "W 2.18 7.26 6.67", "C 2.18 5.04 6.68", "C 0.73 1.29 7.12", "W 0.73 3.46 7.20", "C 2.18 10.72 7.61", "W 2.18 12.91 7.62", "W 0.73 9.20 8.25", "C 0.73 7.00 8.32", "C 2.18 3.20 8.80", "W 2.18 5.42 8.86", "C 0.73 12.61 9.13", "W 0.73 1.58 9.35", "W 2.18 11.20 9.80", "C 2.18 9.00 9.89", "C 0.73 5.14 10.46", "W 0.73 7.39 10.50", "C 2.18 1.40 10.86", "W 2.18 3.51 10.98", "C 2.18 11.99 11.79", "W 2.18 9.67 11.94", "W 0.73 0.40 12.12", "C 2.18 6.98 12.13", "C 0.73 3.15 12.48", "W 0.73 5.33 12.68", "C 0.73 10.15 13.43", "W 0.73 7.98 13.49", "C 2.18 0.78 13.79", "W 2.18 11.72 13.90", "W 0.73 2.37 14.38", "C 0.73 4.60 14.63", "C 2.18 8.25 15.10", "W 2.18 6.05 15.12", "C 0.73 12.02 15.51", "W 0.73 9.81 15.61", "W 2.18 0.39 16.03", "C 2.18 2.57 16.03", "W 0.73 4.12 16.65", "C 0.73 6.34 16.74", "C 2.18 10.09 17.21", "W 2.18 7.89 17.26", "C 0.73 0.64 17.66", "W 0.73 11.66 17.72", "W 2.18 2.21 18.22", "C 2.18 4.40 18.29", "W 0.73 5.94 18.88", "C 0.73 8.15 18.89", "C 2.18 11.90 19.33", "W 2.18 9.73 19.41", "C 0.73 2.48 19.82", "W 0.73 0.29 19.83", "W 2.18 4.00 20.46", "C 2.18 6.20 20.53", "C 0.73 10.00 21.01", "W 0.73 7.78 21.07", "C 2.18 0.59 21.34", "W 2.18 11.62 21.56", "W 0.73 2.00 22.00", "C 0.73 4.20 22.10", "C 2.18 8.05 22.67", "W 2.18 5.80 22.70", "C 0.73 11.80 23.07", "W 0.73 9.69 23.19", "C 0.73 1.21 24.00", "W 0.73 3.53 24.15", "W 2.18 12.80 24.33", "C 0.73 6.22 24.33"]}, "notes_on_the_results": {"doubts": ["Few or none of the search's random starts led straight to this form, so a lower one may well exist.", "In r²SCAN and RPBE the cleaved cell is spin-polarised."]}, "run_times": ["search for the boundary's low forms, on the learned potential NEP89 (in LAMMPS) and the learned potential PET-MAD, 6 runs: 965 to 1,320 s each on 16 vCPUs (AMD EPYC, Intel Xeon).", "r²SCAN relaxation of the bulk, in our DFT code (2 atoms): 23 s on 16 vCPUs (AMD EPYC).", "r²SCAN relaxation of one form of the boundary, with single points of it and of the perfect crystal, in our DFT code, 3 runs (88 atoms): 330 to 1,113 s each on 16 vCPUs (AMD EPYC, Intel Xeon).", "r²SCAN single points of the bicrystal and the perfect crystal, in our DFT code, 3 runs (46 to 88 atoms): 30 to 59 s each on one H100.", "search for the weakest cut, on the learned potential PET-MAD, 2 runs (88 to 176 atoms): 104 to 221 s each on 16 vCPUs (AMD EPYC).", "r²SCAN relaxation and single point of the cleaved cell, in our DFT code, 5 runs (52 to 176 atoms): 38 to 250 s each on one H100.", "search for the weakest cut, by annealing on broken bonds and then on the learned potential PET-MAD, 2 runs (88 to 176 atoms): 141 to 752 s each on 16 vCPUs (AMD EPYC, Intel Xeon).", "PBEsol relaxation of the bulk, in our DFT code (2 atoms): 26 s on 16 vCPUs (AMD EPYC).", "PBEsol single points of the bicrystal and the perfect crystal, in our DFT code (46 atoms): 42 s on one H100.", "PBEsol single point of the cleaved cell, in our DFT code (176 atoms): 53 s on one H100.", "RPBE relaxation of the bulk, in our DFT code (2 atoms): 22 s on 16 vCPUs (AMD EPYC).", "RPBE single points of the bicrystal and the perfect crystal, in our DFT code (46 atoms): 33 s on one H100.", "RPBE single point of the cleaved cell, in our DFT code (176 atoms): 58 s on one H100.", "search for the perfect crystal's weakest flat cut, on the learned potential PET-MAD (52 atoms): 32 s on 8 vCPUs (AMD EPYC)."]}